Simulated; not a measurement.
{"property": "segregation of a dopant, solute or vacancy to a planar fault", "host": "SiC", "host_structure": "6H", "fault": "single Shockley stacking fault (4,2) on (0 0 0 1)", "guest": "Se on a site of Si, neutral", "series": ["Guests on sites of Si at the single Shockley stacking fault (4,2) on (0 0 0 1) in 6H-SiC"], "definition": "A segregation energy is that of the cell with the guest at a site, less that with it at the reference, 13.5 Å from the fault's middle. A negative one means that the fault binds the guest. The fault's numbers are Zhdanov's, counted towards the Si face. The record is for this charge alone, which needn't be the stable one. The perfect crystal has three unlike sites, of which two were tried far from the fault, and the reference is the lower, which is cubic. Far from the fault the hexagonal one lies 0.273 eV higher in r²SCAN, and that much of such a site's energy isn't the fault's doing.", "method": "r²SCAN, with plane waves and PAW, in a fixed periodic cell of 288 sites, in which the faults lie 30 Å apart and the guest 10.7 Å from its images. The learned potential PET-MAD, which knows no charge, relaxed 24 starts, with the guest or its neighbours pushed off each site. r²SCAN relaxed every atom, from each ideal site, and from six pushes of the guest or a neighbour, shaken and without symmetry. The plane waves faded out smoothly about a cutoff of 450 eV, with Gaussian smearing of 0.01 eV, and energies are taken to zero width. The k-mesh was 2×2×1, shifted off Γ. The DFT code's search for lower electronic states ran on each final structure, and included magnetic ones. HSE06 and PBEsol repeated the main sites as single points on r²SCAN's structures, at 390 and 390 eV. The structures were scaled by 1.000 for PBEsol, which brings the pure host to that functional's own volume. There is no spin–orbit coupling, and no vibration or temperature. Neighbours are listed out to 2.30 Å, or to 1.22 times the nearest one's distance if that is more.", "known_errors": "No segregation energy has been checked against a measurement. Wider or longer cells moved ten guests' energies by 0.003 eV (3%) on average, and at most by 0.019. A search with about three times the starts, and harder shakes, changed one of 32 cases drawn at random by over 0.01 eV: an interstitial H, by 0.08. None of those guests had a lone pair.", "doubts": ["Some of these results are doubtful; see the notes after them."], "agreement": "The methods agree on the sign. They span 0.057, or 44% of their mean size.", "lowest_site_near_the_fault": {"height_ang": 4.09}, "sites": [{"height_ang": -0.95, "r2SCAN": {"without_the_guest": {"stacking": "cubic", "neighbours_ang": "4 C at 1.886", "bader_charge_e": 2.89}, "neighbours_ang": "3 C at 1.944", "move_off_the_site_ang": 0.51, "bader_charge_e": 0.44, "gap_on_a_mesh_that_misses_the_band_edges_eV": 0.93}}, {"height_ang": 1.57, "r2SCAN": {"without_the_guest": {"stacking": "hexagonal", "neighbours_ang": "3 C at 1.886, 1 C at 1.894", "bader_charge_e": 2.89}, "neighbours_ang": "3 C at 1.956", "move_off_the_site_ang": 0.53, "bader_charge_e": 0.44, "gap_on_a_mesh_that_misses_the_band_edges_eV": 0.88}}, {"height_ang": -3.47, "r2SCAN": {"without_the_guest": {"stacking": "cubic", "neighbours_ang": "4 C at 1.886", "bader_charge_e": 2.89}, "neighbours_ang": "3 C at 1.950", "move_off_the_site_ang": 0.5, "bader_charge_e": 0.44, "gap_on_a_mesh_that_misses_the_band_edges_eV": 0.91}}, {"height_ang": 4.09, "r2SCAN": {"without_the_guest": {"stacking": "cubic", "neighbours_ang": "4 C at 1.885", "bader_charge_e": 2.9}, "neighbours_ang": "3 C at 1.986, 1 C at 2.418", "move_off_the_site_ang": 0.06, "bader_charge_e": 0.68, "gap_on_a_mesh_that_misses_the_band_edges_eV": 0.74}}, {"height_ang": -13.54, "role": "the reference", "stands_at_eV": 0.0, "r2SCAN": {"without_the_guest": {"stacking": "cubic", "neighbours_ang": "4 C at 1.885", "bader_charge_e": 2.9}, "neighbours_ang": "3 C at 1.982", "move_off_the_site_ang": 0.07, "bader_charge_e": 0.68, "gap_on_a_mesh_that_misses_the_band_edges_eV": 0.63}}, {"height_ang": 14.16, "r2SCAN": {"without_the_guest": {"stacking": "hexagonal", "neighbours_ang": "3 C at 1.886, 1 C at 1.894", "bader_charge_e": 2.88}, "neighbours_ang": "3 C at 1.958", "move_off_the_site_ang": 0.53, "bader_charge_e": 0.44, "gap_on_a_mesh_that_misses_the_band_edges_eV": 0.87}}], "relaxation_volume_at_the_reference_from_the_cell's_pressure_r2SCAN_ang3": 8.7, "clean_fault_r2SCAN": {"energy_mJ_per_m2": 2.3, "expansion_along_the_normal_ang": 0.0, "volume_for_each_site_ang3": 10.33}, "perfect_crystal_r2SCAN": {"space_group": "P6_3mc (186)", "unstrained_cell_to_which_the_indices_refer": {"a_ang": 3.079, "b_ang": 3.079, "c_ang": 15.107, "alpha": 90.0, "beta": 90.0, "gamma": 120.0}, "bulk_modulus_at_fixed_shape_and_sites_GPa": 227, "unstrained_gap_eV": 2.4}, "structures_r2SCAN": {"about": "The atoms are those nearest the guest, in Å from it, with z along the fault's normal.", "cell_ang": [[9.236, -5.332, 0.0], [0.0, 10.664, 0.0], [-1.539, -0.889, 30.214]], "at_a_height_of_-0.95_ang": ["Se 0.000 0.000 0.000", "C -1.679 -0.969 -0.145", "C 1.679 -0.970 -0.145", "C 0.000 1.939 -0.145", "C 0.000 0.000 2.494", "Si -1.545 -0.892 -2.048", "Si 1.545 -0.892 -2.048", "Si 0.000 1.784 -2.048", "Si 1.569 2.699 0.545", "Si 3.122 0.009 0.545", "Si -1.553 -2.708 0.545", "Si 1.553 -2.708 0.545", "Si -3.122 0.009 0.545", "Si -1.569 2.699 0.545", "C 1.552 0.896 -2.642", "C 0.000 -1.793 -2.642", "C -1.552 0.896 -2.642"], "at_the_reference": ["Se 0.000 0.000 0.000", "C -0.007 -1.863 -0.673", "C 1.610 0.939 -0.673", "C 0.016 -0.008 1.983", "C -1.976 1.142 -0.840", "Si 3.089 0.013 -0.024", "Si 1.534 -2.681 -0.024", "Si -1.601 -0.877 2.493", "Si -0.040 1.826 2.493", "Si 1.555 -0.897 2.522", "Si -1.614 -2.646 -0.035", "Si 1.485 2.723 -0.035", "Si -0.052 -1.749 -2.584", "Si 1.490 0.921 -2.584", "C -0.075 0.044 -3.157", "Si -3.195 0.065 -0.074", "Si -1.652 2.736 -0.074", "Si -1.678 0.970 -2.588"]}, "notes_on_the_results": {"doubts": ["The lowest form found isn't the same at every site, so a lower one may have been missed at some.", "The guest or a neighbour lies off its site at the reference, and some sites have another form or direction, which feels its images differently. In five such cases, the DFT code's r²SCAN energies in a cell with twice the sites differed by 0.01 to 0.04 eV (2 to 28%) at the main site, and by up to 0.09 eV at others."]}, "run_times": ["r²SCAN relaxation of the perfect crystal, in the DFT code (12 atoms): 18 s on 8 vCPUs (AMD EPYC).", "r²SCAN relaxation of a fault, with single points of it and of the perfect crystal, in the DFT code (24 atoms): 81 s on 16 vCPUs (Intel Xeon 6975P-C).", "a search of a guest's sites and forms on the learned potential PET-MAD (288 atoms): 226 s on 16 vCPUs (AMD EPYC).", "r²SCAN runs of the wide cell without a guest, in the DFT code, 2 runs (288 atoms): 12 to 174 s each on 16 vCPUs (AMD EPYC, AMD EPYC 9755).", "r²SCAN relaxation and single point of a guest at one site, in the DFT code, 42 runs (288 atoms): 324 to 1,474 s each on 16 vCPUs (AMD EPYC, Intel Xeon).", "HSE06 single points on r²SCAN's structures, in the DFT code (288 atoms): 63 s on one H100.", "PBEsol search for the perfect crystal's volume, in the DFT code (12 atoms): 4 s on 8 vCPUs (AMD EPYC).", "PBEsol single points on r²SCAN's structures, in the DFT code, 4 runs (288 atoms): 225 to 388 s each on 16 vCPUs (Intel Xeon 6975P-C, Intel Xeon Platinum 8488C)."]}